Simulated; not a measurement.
{"formula": "ScAgGa", "space_group": "Imm2", "property": "Bader charges", "method": {"name": "r²SCAN, with Bader's analysis of the density", "program": "our DFT code", "known_error": "In our tests on over 100 crystals, our DFT code's and VASP's mean charges of an element differed by 0.01 e in the median, and by about 0.3 e at most, in perchlorates, where our DFT code's match a calculation with all the electrons."}, "notes": ["A Bader charge is not an oxidation state: in a salt it's usually smaller, and in an alloy it also counts how the atoms share the space.", "Our own script averages the atoms' charges, and gives any maximum of the density on a bond between two like atoms of a non-metal or metalloid to those atoms.", "Electrons between the atoms, as in an electride, count as an atom's unless the density has a maximum there."], "structure": {"cell": {"a": 4.445, "b": 6.496, "c": 7.685}, "sites": [["Sc", "2a", 0, 0, 0], ["Sc", "2b", 0, 0.5, 0.021], ["Ag", "4d", 0, 0.2415, 0.3448], ["Ga", "4d", 0, 0.287, 0.6777]], "relaxed_in": "r²SCAN", "starting_structure": "a guess, made by putting other elements into another crystal's structure, and relaxing or resizing it with learned potentials"}, "values": {"mean_charges_e": {"Sc": 1.56, "Ag": -0.98, "Ga": -0.57}, "mean_basin_volumes_Å3": {"Sc": 12.0, "Ag": 23.1, "Ga": 20.3}}, "ground_state": {"method": "r²SCAN", "program": "our DFT code", "energy_above_hull_meV_per_atom": 0, "magnetic_order": "none"}, "run_times": {"this_property": ["Our DFT code, r²SCAN single point with Bader charges (6 atoms, 768 k-points): 32 s on 4 vCPUs (AMD EPYC)."]}}